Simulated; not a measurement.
{"material": "F-43m CdS(110) on Pca2₁ HfO₂(110)", "family": "junctions of semiconductors and insulators", "design": {"substrate": "HfO2 Pca2_1", "film": "CdS F-43m", "fit": 1}, "method": "One abrupt interface between two stoichiometric slabs in vacuum, at 0 K, with the film strained to the substrate. Indices are on the axes of each space group's standard setting. Each crystal was relaxed beforehand in r²SCAN+rVV10 in VASP. The learned potential PET-MAD ranked its faces and endings, and with D3 chose the arrangement, and but for magnetic metals and some other magnets set the film's thinning and inner displacements and each slab's far face, which DFT holds as they are. r²SCAN+rVV10 in our DFT code (PAW, 480 eV, dipole correction) relaxed up to 6 Å on each side of the interface, and the same atoms of each slab alone, for up to three pairs of endings. The values are those of the pair with the highest work of separation less the cost of its two cuts, which is the potential's less what the bare slabs gain in DFT. Band edges are those of the unstrained bulk crystals in HSE06, plus any spin–orbit shift from r²SCAN in VASP, lined up by the atoms' potentials in each slab's middle, and followed to the interface along any field there.", "check_against_measurements": {"summary": "The valence offsets were compared with published measurements on 103 pairs, whatever face was measured, and the conduction offsets on 40, many of them derived from measured gaps. They were 0.91 and 0.93 eV off (root mean square). Half of the valence offsets were within 0.38 eV, but 19 missed by over 1 eV, and the worst by 3.9 eV. Sorted afterwards, those with a face that is said to be made neutral by a partly filled plane, or with a warning of a field, did no better than predicting no change, and those with a gap of over 6 eV were about 1.2 eV off. The work and the dipole are unchecked. About a fifth of the library was added after this comparison: most of its magnets, ordered alloys and semimetals, every crystal of over 24 atoms, and those with Pr, Nd or a noble gas.", "properties": {"valence offset": {"bar": "missed, with a mean error in a change of 0.92 eV, against a bar of 0.35 and 1.76 for predicting no change", "least_change_taken_as_resolved": "0.95 eV"}, "conduction offset": {"bar": "missed, with a mean error in a change of 0.70 eV, against a bar of 0.35 and 1.42 for predicting no change", "least_change_taken_as_resolved": "0.95 eV"}}}, "known_limit": "Our DFT code often warns that a k-mesh, which is shifted off Γ, lacks the crystal's symmetry. For 107 bulk crystals with that warning, the HSE06 gaps were within 0.1 eV of VASP's. Its effect on the slabs is untested.", "warnings": ["Nothing tests how far the two crystals would react in time, or whether this interface could be grown. Other faces, endings or oxygen contents can give very different values."], "substrate": {"formula": "HfO2", "space_group": "Pca2_1", "lattice_lengths_A": [5.223, 5.015, 5.037], "face": "(110)", "cells_in_the_ending": 1, "outer_planes_before_relaxing": "HfO₃, Hf at 0.4 Å, O at 0.9 Å, O at 1.3 Å", "on_the_relaxed_bare_face": "each element's outermost atom lies at a depth of 0.0 Å for O and 0.4 Å for Hf", "hse06_gap_eV": 6.04, "r2scan_rvv10_gap_without_spin_orbit_coupling_eV": 4.95, "spin_orbit_coupling_included": true, "bare_ionisation_energy_eV": 7.11, "bare_electron_affinity_eV": 1.07}, "film": {"formula": "CdS", "space_group": "F-43m", "lattice_lengths_A": [5.862, 5.862, 5.862], "face": "(110)", "cells_in_the_ending": 1, "outer_planes_before_relaxing": "CdS, CdS at 2.1 Å", "on_the_relaxed_bare_face": "each element's outermost atom lies at a depth of 0.0 Å for S and 0.6 Å for Cd", "note": "The lattice lengths are the unstrained crystal's, and the bare levels the strained film's.", "hse06_gap_eV": 2.11, "r2scan_rvv10_gap_without_spin_orbit_coupling_eV": 1.5, "spin_orbit_coupling_included": true, "bare_ionisation_energy_eV": 6.69, "bare_electron_affinity_eV": 4.58}, "fit": "3 cells of CdS(110) on 2 of HfO₂(110), with [1-1-2] along [1-10], in 72.9 Å² and 186 atoms; the film is strained by +0.9% and −0.8% in the plane and +0.0% along its normal", "values": {"valence_offset_eV": 1.37, "conduction_offset_eV": -2.56, "work_of_separation_J_per_m2": 0.97, "shortest_distance_across_A": 2.17, "interface_dipole_eV": 0.95, "alignment": "straddling (type I), with the lower conduction edge in CdS and the higher valence edge in CdS"}, "standard_errors": {}, "definitions": {"valence_offset_eV": "The film's valence edge less the substrate's.", "conduction_offset_eV": "The film's conduction edge less the substrate's.", "work_of_separation_J_per_m2": "The energy to part the interface into two relaxed slabs, with the film still strained.", "shortest_distance_across_A": "The shortest distance between an atom of the substrate and one of the film.", "interface_dipole_eV": "How far joining raises the film's levels against the substrate's, from where a common vacuum level puts them."}, "search": ["the learned potential PET-MAD, with D3's dispersion, relaxed 64 placings of 2 pairs of endings, and has a work of separation of 0.99 J/m² for this one", "HfO₂ ends, before relaxing and in one cell of its face, in HfO₃, Hf at 0.4 Å, O at 0.9 Å, O at 1.3 Å", "CdS ends, before relaxing and in one cell of its face, in CdS, CdS at 2.1 Å"], "other_endings": ["in the same DFT with HfO₂ ending in O, Hf₂O at 0.6 Å, O₂ at 0.9 Å, HfO₃ at 2.4 Å, which ranks 0.27 J/m² behind: valence offset +1.39 eV, conduction offset −2.54 eV, dipole +0.90 eV and work of separation 0.83 J/m², with a bare ionisation energy of 7.18 eV for HfO₂ and Cd–O nearest across (its joined cell's furthest atom, of S, moved 1.00 Å)"], "bonding": "shortest distance across 2.17 Å (Cd–O, the film's atom first); contacts within 1.17 times their covalent radii and 0.7 Å of both atoms' shortest: Cd–O 4.1 per nm² at 2.17–2.25 Å, S–Hf 4.1 per nm² at 2.65–2.74 Å", "structure": {"cell_A": [[0.0, 7.24, 0.0], [-10.074, 0.0, 0.0], [0.0, 0.0, 53.76]], "symbols": "O O O Hf Hf O O Hf Hf O O O O O O Hf Hf O O Hf Hf O O O O O O Hf Hf O O Hf Hf O O O O O O Hf Hf O O Hf Hf O O O O O O Hf Hf O O Hf Hf O O O O O O Hf Hf O O Hf Hf O O O O O O Hf Hf O O Hf Hf O O O O O O Hf Hf O O Hf Hf O O O O O O Hf Hf O O Hf Hf O O O O O O Hf Hf O O Hf Hf O O O Cd S Cd S Cd S Cd S Cd S Cd S Cd S Cd S Cd S Cd S Cd S Cd S Cd S Cd S Cd S Cd S Cd S Cd S Cd S Cd S Cd S Cd S Cd S Cd S Cd S Cd S Cd S Cd S Cd S Cd S Cd S Cd S Cd S", "substrate_atoms": 120, "positions_from_the_learned_potential_A": [[-3.82, 3.31, 7.2], [-1.64, 0.47, 7.24], [-1.22, 3.24, 7.38], [-5.0, 4.9, 7.65], [-5.1, 1.58, 7.68], [-4.19, 6.81, 7.73], [-1.77, 5.32, 8.54], [-2.51, 3.36, 8.96], [-2.5, 7.16, 8.98], [-3.76, 1.67, 9.31], [-4.29, 4.51, 9.41], [-1.22, 1.63, 9.42], [-3.78, 6.79, 10.78], [-1.81, 3.94, 10.83], [-1.26, 6.7, 10.92], [-5.02, 1.24, 11.09], [-5.06, 5.04, 11.24], [-4.33, 3.07, 11.69], [-1.82, 1.58, 12.13], [-2.52, 6.87, 12.64], [-2.52, 3.38, 12.77], [-3.78, 5.2, 12.91], [-4.34, 0.69, 12.99], [-1.26, 5.09, 13.02], [-3.78, 3.04, 14.43], [-1.82, 0.19, 14.46], [-1.26, 2.92, 14.54], [-5.03, 4.74, 14.69], [-5.03, 1.25, 14.81], [-4.34, 6.54, 15.32], [-1.82, 5.05, 15.75], [-2.52, 3.11, 16.26], [-2.52, 6.85, 16.39], [-3.78, 1.43, 16.53], [-4.34, 4.16, 16.61], [-1.26, 1.32, 16.64], [-3.78, 6.51, 18.05], [-1.82, 3.67, 18.08], [-1.26, 6.39, 18.16], [-5.03, 0.98, 18.3], [-5.03, 4.72, 18.43], [-4.33, 2.78, 18.93], [-1.79, 1.3, 19.41], [-2.51, 6.58, 19.86], [-2.52, 3.1, 20.01], [-3.78, 4.94, 20.13], [-4.29, 0.45, 20.23], [-1.25, 4.76, 20.31], [-3.76, 2.86, 21.68], [-1.81, 7.06, 21.72], [-1.27, 2.62, 21.88], [-5.05, 4.47, 21.98], [-5.03, 1.01, 22.06], [-4.38, 6.27, 22.56], [-1.7, 4.82, 23.25], [-2.53, 2.84, 23.54], [-2.64, 6.63, 23.57], [-3.69, 1.21, 23.53], [-4.2, 3.93, 23.93], [-1.27, 0.85, 23.98], [-8.86, 3.31, 7.2], [-6.67, 0.47, 7.24], [-6.25, 3.24, 7.38], [-10.04, 4.9, 7.65], [-0.06, 1.58, 7.68], [-9.23, 6.81, 7.73], [-6.81, 5.32, 8.54], [-7.55, 3.36, 8.96], [-7.53, 7.16, 8.98], [-8.8, 1.67, 9.31], [-9.32, 4.51, 9.41], [-6.26, 1.63, 9.42], [-8.82, 6.79, 10.78], [-6.85, 3.94, 10.83], [-6.3, 6.7, 10.92], [-10.05, 1.24, 11.09], [-0.02, 5.04, 11.24], [-9.37, 3.07, 11.69], [-6.86, 1.58, 12.13], [-7.55, 6.87, 12.64], [-7.55, 3.38, 12.77], [-8.81, 5.2, 12.91], [-9.38, 0.69, 12.99], [-6.29, 5.09, 13.02], [-8.81, 3.04, 14.43], [-6.86, 0.19, 14.46], [-6.29, 2.92, 14.54], [-10.07, 4.74, 14.69], [-10.07, 1.25, 14.81], [-9.38, 6.54, 15.32], [-6.86, 5.05, 15.75], [-7.55, 3.11, 16.26], [-7.55, 6.85, 16.39], [-8.81, 1.43, 16.53], [-9.38, 4.16, 16.61], [-6.29, 1.32, 16.64], [-8.81, 6.51, 18.05], [-6.86, 3.67, 18.08], [-6.29, 6.39, 18.16], [-10.07, 0.98, 18.3], [-10.07, 4.72, 18.43], [-9.37, 2.77, 18.9], [-6.86, 1.27, 19.36], [-7.58, 6.57, 19.86], [-7.56, 3.1, 19.95], [-8.81, 4.89, 20.15], [-9.39, 0.38, 20.26], [-6.29, 4.8, 20.27], [-8.81, 2.69, 21.61], [-6.8, 7.07, 21.68], [-6.28, 2.65, 21.66], [-10.07, 4.42, 22.05], [-0.04, 0.9, 22.13], [-9.29, 6.2, 22.57], [-6.74, 4.7, 23.2], [-7.58, 2.71, 23.28], [-7.53, 6.67, 23.53], [-8.78, 1.08, 23.67], [-9.22, 3.76, 23.82], [-6.32, 1.11, 23.83], [-5.39, 5.68, 45.91], [-4.39, 0.58, 46.56], [-5.17, 1.71, 44.46], [-7.7, 1.7, 44.29], [-5.17, 5.35, 42.23], [-4.35, 0.51, 42.32], [-5.15, 1.69, 40.22], [-7.68, 1.68, 40.22], [-5.15, 5.31, 38.15], [-4.32, 0.47, 38.14], [-5.15, 1.69, 36.07], [-7.68, 1.68, 36.07], [-5.15, 5.31, 34.0], [-4.32, 0.47, 34.0], [-5.15, 1.69, 31.93], [-7.68, 1.68, 31.93], [-5.17, 5.26, 29.87], [-4.39, 0.42, 29.81], [-5.05, 1.29, 27.43], [-7.66, 1.99, 27.5], [-5.08, 4.76, 25.73], [-3.66, 6.84, 26.08], [-2.03, 0.85, 45.91], [-1.03, 2.99, 46.56], [-1.81, 4.13, 44.46], [-4.34, 4.11, 44.29], [-1.82, 0.52, 42.23], [-0.99, 2.92, 42.32], [-1.79, 4.1, 40.22], [-4.32, 4.09, 40.22], [-1.79, 0.48, 38.15], [-0.97, 2.89, 38.14], [-1.79, 4.1, 36.07], [-4.32, 4.09, 36.07], [-1.79, 0.48, 34.0], [-0.97, 2.89, 34.0], [-1.79, 4.1, 31.93], [-4.32, 4.09, 31.93], [-1.87, 0.59, 29.96], [-0.91, 2.93, 29.87], [-2.09, 4.39, 28.1], [-4.49, 3.74, 27.95], [-1.3, 0.74, 26.25], [-1.49, 3.18, 25.98], [-8.75, 3.26, 45.91], [-7.75, 5.41, 46.56], [-8.53, 6.54, 44.46], [-0.98, 6.52, 44.29], [-8.53, 2.93, 42.23], [-7.71, 5.34, 42.32], [-8.5, 6.51, 40.22], [-0.97, 6.51, 40.22], [-8.5, 2.89, 38.15], [-7.68, 5.3, 38.14], [-8.5, 6.51, 36.07], [-0.97, 6.51, 36.07], [-8.5, 2.89, 34.0], [-7.68, 5.3, 34.0], [-8.5, 6.51, 31.93], [-0.97, 6.51, 31.93], [-8.42, 2.88, 29.78], [-7.67, 5.31, 29.92], [-8.26, 6.85, 28.03], [-0.69, 6.51, 28.1], [-9.12, 3.7, 26.03], [-7.48, 5.64, 25.96]], "relaxed_positions_A": [[-3.82, 3.31, 7.2], [-1.64, 0.47, 7.24], [-1.22, 3.24, 7.38], [-5.0, 4.9, 7.65], [-5.1, 1.58, 7.68], [-4.19, 6.81, 7.73], [-1.77, 5.32, 8.54], [-2.51, 3.36, 8.96], [-2.5, 7.16, 8.98], [-3.76, 1.67, 9.31], [-4.29, 4.51, 9.41], [-1.22, 1.63, 9.42], [-3.78, 6.79, 10.78], [-1.81, 3.94, 10.83], [-1.26, 6.7, 10.92], [-5.02, 1.24, 11.09], [-5.06, 5.04, 11.24], [-4.33, 3.07, 11.69], [-1.82, 1.58, 12.13], [-2.52, 6.87, 12.64], [-2.52, 3.38, 12.77], [-3.78, 5.2, 12.91], [-4.34, 0.69, 12.99], [-1.26, 5.09, 13.02], [-3.78, 3.04, 14.43], [-1.82, 0.19, 14.46], [-1.26, 2.92, 14.54], [-5.03, 4.74, 14.69], [-5.03, 1.25, 14.81], [-4.34, 6.54, 15.32], [-1.82, 5.05, 15.75], [-2.52, 3.11, 16.26], [-2.52, 6.85, 16.39], [-3.78, 1.43, 16.53], [-4.34, 4.16, 16.61], [-1.26, 1.32, 16.64], [-3.78, 6.51, 18.05], [-1.82, 3.67, 18.08], [-1.26, 6.39, 18.16], [-5.03, 0.98, 18.3], [-5.03, 4.72, 18.43], [-4.34, 2.78, 18.93], [-1.8, 1.29, 19.4], [-2.51, 6.57, 19.86], [-2.52, 3.09, 20.01], [-3.78, 4.94, 20.13], [-4.3, 0.44, 20.23], [-1.25, 4.75, 20.31], [-3.76, 2.86, 21.68], [-1.82, 7.06, 21.71], [-1.27, 2.6, 21.88], [-5.05, 4.47, 21.96], [-5.03, 1.01, 22.06], [-4.38, 6.27, 22.56], [-1.7, 4.8, 23.22], [-2.54, 2.84, 23.54], [-2.64, 6.61, 23.56], [-3.68, 1.2, 23.52], [-4.21, 3.93, 23.93], [-1.27, 0.82, 23.98], [-8.86, 3.31, 7.2], [-6.67, 0.47, 7.24], [-6.25, 3.24, 7.38], [-10.04, 4.9, 7.65], [-0.06, 1.58, 7.68], [-9.23, 6.81, 7.73], [-6.81, 5.32, 8.54], [-7.55, 3.36, 8.96], [-7.53, 7.16, 8.98], [-8.8, 1.67, 9.31], [-9.32, 4.51, 9.41], [-6.26, 1.63, 9.42], [-8.82, 6.79, 10.78], [-6.85, 3.94, 10.83], [-6.3, 6.7, 10.92], [-10.05, 1.24, 11.09], [-0.02, 5.04, 11.24], [-9.37, 3.07, 11.69], [-6.86, 1.58, 12.13], [-7.55, 6.87, 12.64], [-7.55, 3.38, 12.77], [-8.81, 5.2, 12.91], [-9.38, 0.69, 12.99], [-6.29, 5.09, 13.02], [-8.81, 3.04, 14.43], [-6.86, 0.19, 14.46], [-6.29, 2.92, 14.54], [-10.07, 4.74, 14.69], [-10.07, 1.25, 14.81], [-9.38, 6.54, 15.32], [-6.86, 5.05, 15.75], [-7.55, 3.11, 16.26], [-7.55, 6.85, 16.39], [-8.81, 1.43, 16.53], [-9.38, 4.16, 16.61], [-6.29, 1.32, 16.64], [-8.81, 6.51, 18.05], [-6.86, 3.67, 18.08], [-6.29, 6.39, 18.16], [-10.07, 0.98, 18.3], [-10.07, 4.72, 18.43], [-9.38, 2.77, 18.91], [-6.88, 1.27, 19.35], [-7.58, 6.57, 19.86], [-7.55, 3.09, 19.95], [-8.82, 4.89, 20.14], [-9.4, 0.37, 20.26], [-6.3, 4.8, 20.27], [-8.81, 2.69, 21.61], [-6.8, 7.07, 21.67], [-6.28, 2.64, 21.65], [-10.07, 4.42, 22.04], [-0.04, 0.89, 22.13], [-9.3, 6.2, 22.57], [-6.74, 4.7, 23.18], [-7.58, 2.71, 23.27], [-7.53, 6.67, 23.53], [-8.78, 1.08, 23.67], [-9.22, 3.76, 23.82], [-6.32, 1.1, 23.83], [-5.39, 5.68, 45.92], [-4.39, 0.59, 46.57], [-5.17, 1.72, 44.47], [-7.7, 1.7, 44.3], [-5.18, 5.35, 42.24], [-4.35, 0.52, 42.33], [-5.15, 1.69, 40.23], [-7.69, 1.69, 40.23], [-5.15, 5.31, 38.16], [-4.33, 0.48, 38.16], [-5.15, 1.69, 36.09], [-7.69, 1.69, 36.09], [-5.15, 5.31, 34.01], [-4.33, 0.48, 34.01], [-5.15, 1.69, 31.94], [-7.69, 1.69, 31.94], [-5.16, 5.27, 29.88], [-4.39, 0.43, 29.82], [-5.06, 1.29, 27.44], [-7.67, 1.99, 27.51], [-5.09, 4.75, 25.73], [-3.67, 6.84, 26.09], [-2.03, 0.86, 45.92], [-1.03, 3.0, 46.57], [-1.81, 4.13, 44.47], [-4.34, 4.12, 44.3], [-1.82, 0.53, 42.24], [-1.0, 2.93, 42.33], [-1.79, 4.11, 40.23], [-4.33, 4.1, 40.23], [-1.79, 0.49, 38.16], [-0.97, 2.89, 38.16], [-1.79, 4.11, 36.09], [-4.33, 4.1, 36.09], [-1.79, 0.49, 34.01], [-0.97, 2.89, 34.01], [-1.79, 4.11, 31.94], [-4.33, 4.1, 31.94], [-1.87, 0.59, 29.96], [-0.92, 2.94, 29.88], [-2.1, 4.39, 28.1], [-4.51, 3.74, 27.97], [-1.29, 0.73, 26.24], [-1.49, 3.17, 25.98], [-8.75, 3.27, 45.92], [-7.75, 5.41, 46.57], [-8.53, 6.55, 44.47], [-0.98, 6.53, 44.3], [-8.53, 2.94, 42.24], [-7.71, 5.34, 42.33], [-8.51, 6.52, 40.23], [-0.97, 6.51, 40.23], [-8.51, 2.9, 38.16], [-7.69, 5.31, 38.16], [-8.51, 6.52, 36.09], [-0.97, 6.51, 36.09], [-8.51, 2.9, 34.01], [-7.69, 5.31, 34.01], [-8.51, 6.52, 31.94], [-0.97, 6.51, 31.94], [-8.43, 2.89, 29.8], [-7.66, 5.32, 29.93], [-8.25, 6.85, 28.04], [-0.69, 6.51, 28.1], [-9.14, 3.69, 26.02], [-7.49, 5.63, 25.96]], "largest_force_eV_per_A": 0.029}, "run_times": ["structure search with the learned potential PET-MAD and D3 (186 atoms): 352 s on 16 vCPUs (AMD EPYC).", "r²SCAN+rVV10 potentials and edges of a bulk crystal in our DFT code, 2 runs (2 to 12 atoms): 10 to 13 s each on 16 vCPUs (Intel Xeon).", "HSE06 band edges of a bulk crystal in our DFT code, 2 runs (2 to 12 atoms): 7 to 11 s each on 16 vCPUs (AMD EPYC, Intel Xeon).", "r²SCAN+rVV10 relaxation of a slab in our DFT code, 5 runs (66 to 186 atoms): 36 to 544 s each on 16 vCPUs (AMD EPYC, Intel Xeon).", "r²SCAN+rVV10 single point of a slab in our DFT code, 5 runs (66 to 186 atoms): 51 to 367 s each on 16 vCPUs (AMD EPYC, Intel Xeon)."]}